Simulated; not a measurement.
{"material": "F-43m ScPtSb(110) on P4₂/mnm GeO₂(110)", "family": "junctions of semiconductors and insulators", "design": {"substrate": "GeO2", "film": "ScPtSb", "fit": 1}, "method": "One abrupt interface between two stoichiometric slabs in vacuum, at 0 K, with the film strained to the substrate. Indices are on the axes of each space group's standard setting. Each crystal was relaxed beforehand in r²SCAN+rVV10 in VASP. The learned potential PET-MAD ranked its faces and endings, and with D3 chose the arrangement, and but for magnetic metals and some other magnets set the film's thinning and inner displacements and each slab's far face, which DFT holds as they are. r²SCAN+rVV10 in our DFT code (PAW, 480 eV, dipole correction) relaxed up to 6 Å on each side of the interface, and the same atoms of each slab alone, for up to three pairs of endings. The values are those of the pair with the highest work of separation less the cost of its two cuts, which is the potential's less what the bare slabs gain in DFT. Band edges are those of the unstrained bulk crystals in HSE06, plus any spin–orbit shift from r²SCAN in VASP, lined up by the atoms' potentials in each slab's middle, and followed to the interface along any field there.", "check_against_measurements": {"summary": "The valence offsets were compared with published measurements on 103 pairs, whatever face was measured, and the conduction offsets on 40, many of them derived from measured gaps. They were 0.91 and 0.93 eV off (root mean square). Half of the valence offsets were within 0.38 eV, but 19 missed by over 1 eV, and the worst by 3.9 eV. Sorted afterwards, those with a face that is said to be made neutral by a partly filled plane, or with a warning of a field, did no better than predicting no change, and those with a gap of over 6 eV were about 1.2 eV off. The work and the dipole are unchecked. About a fifth of the library was added after this comparison: most of its magnets, ordered alloys and semimetals, every crystal of over 24 atoms, and those with Pr, Nd or a noble gas.", "properties": {"valence offset": {"bar": "missed, with a mean error in a change of 0.92 eV, against a bar of 0.35 and 1.76 for predicting no change", "least_change_taken_as_resolved": "0.95 eV"}, "conduction offset": {"bar": "missed, with a mean error in a change of 0.70 eV, against a bar of 0.35 and 1.42 for predicting no change", "least_change_taken_as_resolved": "0.95 eV"}}}, "known_limit": "Our DFT code often warns that a k-mesh, which is shifted off Γ, lacks the crystal's symmetry. For 107 bulk crystals with that warning, the HSE06 gaps were within 0.1 eV of VASP's. Its effect on the slabs is untested.", "warnings": ["Nothing tests how far the two crystals would react in time, or whether this interface could be grown. Other faces, endings or oxygen contents can give very different values."], "caution": "Some of these results are doubtful; see the notes after them.", "substrate": {"formula": "GeO2", "space_group": "P4_2/mnm", "lattice_lengths_A": [4.4, 4.4, 2.875], "face": "(110)", "cells_in_the_ending": 1, "outer_planes_before_relaxing": "O, Ge₂O₂ at 1.2 Å, O at 2.4 Å", "on_the_relaxed_bare_face": "each element's outermost atom lies at a depth of 0.0 Å for O and 1.1 Å for Ge", "hse06_gap_eV": 3.75, "r2scan_rvv10_gap_without_spin_orbit_coupling_eV": 2.51, "spin_orbit_coupling_included": true, "bare_ionisation_energy_eV": 9.32, "bare_electron_affinity_eV": 5.57}, "film": {"formula": "ScPtSb", "space_group": "F-43m", "lattice_lengths_A": [6.338, 6.338, 6.338], "face": "(110)", "cells_in_the_ending": 1, "outer_planes_before_relaxing": "ScPtSb, ScPtSb at 2.2 Å", "on_the_relaxed_bare_face": "each element's outermost atom lies at a depth of 0.0 Å for Sb, 0.3 Å for Sc and 0.4 Å for Pt", "note": "The lattice lengths are the unstrained crystal's, and the bare levels the strained film's.", "hse06_gap_eV": 0.78, "r2scan_rvv10_gap_without_spin_orbit_coupling_eV": 0.75, "spin_orbit_coupling_included": true, "bare_ionisation_energy_eV": 3.92, "bare_electron_affinity_eV": 3.15}, "fit": "2 cells of ScPtSb(110) on 3 of GeO₂(110), with [001] along [1-10], in 53.7 Å² and 168 atoms; the film is strained by −1.8% and −3.8% in the plane and +2.3% along its normal", "values": {"valence_offset_eV": 3.93, "conduction_offset_eV": 0.96, "work_of_separation_J_per_m2": 1.74, "shortest_distance_across_A": 2.03, "interface_dipole_eV": -1.47, "alignment": "a broken gap (type III), with the lower conduction edge in GeO₂ and the higher valence edge in ScPtSb"}, "standard_errors": {"valence_offset_eV": 0.2, "conduction_offset_eV": 0.2, "interface_dipole_eV": 0.2}, "definitions": {"valence_offset_eV": "The film's valence edge less the substrate's.", "conduction_offset_eV": "The film's conduction edge less the substrate's.", "work_of_separation_J_per_m2": "The energy to part the interface into two relaxed slabs, with the film still strained.", "shortest_distance_across_A": "The shortest distance between an atom of the substrate and one of the film.", "interface_dipole_eV": "How far joining raises the film's levels against the substrate's, from where a common vacuum level puts them.", "standard_errors": "Rough allowances for tied endings, a field in a slab, charge in r²SCAN's bands or a semimetal's gap on the k-mesh. They aren't statistical, and leave out the method's own error."}, "search": ["the learned potential PET-MAD, with D3's dispersion, relaxed 32 placings, and has a work of separation of 1.72 J/m² for this one", "GeO₂ ends, before relaxing and in one cell of its face, in O, Ge₂O₂ at 1.2 Å, O at 2.4 Å", "ScPtSb ends, before relaxing and in one cell of its face, in ScPtSb, ScPtSb at 2.2 Å"], "other_endings": [], "bonding": "shortest distance across 2.03 Å (Sc–O, the film's atom first); contacts within 1.17 times their covalent radii and 0.7 Å of both atoms' shortest: Sc–O 5.6 per nm² at 2.03–2.20 Å, Sb–Ge 1.9 per nm² at 2.76 Å", "structure": {"cell_A": [[0.0, 6.222, 0.0], [-8.626, 0.0, 0.0], [0.0, 0.0, 56.0]], "symbols": "O Ge Ge O O O O Ge Ge O O O O Ge Ge O O O O Ge Ge O O O O Ge Ge O O O O Ge Ge O O O O Ge Ge O O O O Ge Ge O O O O Ge Ge O O O O Ge Ge O O O O Ge Ge O O O O Ge Ge O O O O Ge Ge O O O O Ge Ge O O O O Ge Ge O O O O Ge Ge O O O O Ge Ge O O O O Ge Ge O O O Sc Pt Sb Sc Pt Sb Sc Pt Sb Sc Pt Sb Sc Pt Sb Sc Pt Sb Sc Pt Sb Sc Pt Sb Sc Pt Sb Sc Pt Sb Sc Pt Sb Sc Pt Sb Sc Pt Sb Sc Pt Sb Sc Pt Sb Sc Pt Sb Sc Pt Sb Sc Pt Sb Sc Pt Sb Sc Pt Sb", "substrate_atoms": 108, "positions_from_the_learned_potential_A": [[-5.75, 0.0, 7.59], [-5.75, 3.11, 8.98], [-4.32, 6.22, 8.67], [-4.31, 1.96, 8.69], [-4.31, 4.26, 8.68], [-5.75, 6.22, 10.03], [-5.75, 3.11, 10.77], [-5.75, 6.22, 11.9], [-4.31, 3.11, 12.01], [-4.31, 5.0, 11.96], [-4.31, 1.22, 11.96], [-5.75, 3.11, 13.17], [-5.75, 0.0, 13.86], [-5.75, 3.11, 15.07], [-4.31, 0.0, 15.07], [-4.31, 1.9, 15.07], [-4.31, 4.32, 15.07], [-5.75, 0.0, 16.28], [-5.75, 3.11, 16.97], [-5.75, 0.0, 18.18], [-4.31, 3.11, 18.18], [-4.31, 5.01, 18.18], [-4.31, 1.21, 18.18], [-5.75, 3.11, 19.39], [-5.75, 0.0, 20.08], [-5.75, 3.11, 21.26], [-4.28, 0.0, 21.28], [-4.31, 1.9, 21.32], [-4.31, 4.32, 21.32], [-5.76, 0.01, 22.46], [-5.75, 3.1, 23.2], [-5.76, 0.0, 24.23], [-4.35, 3.11, 24.46], [-4.4, 5.01, 24.52], [-4.39, 1.2, 24.54], [-5.84, 3.13, 25.68], [-2.88, 0.0, 7.59], [-2.88, 3.11, 8.98], [-1.44, 6.22, 8.67], [-1.44, 1.96, 8.69], [-1.44, 4.26, 8.68], [-2.87, 6.22, 10.03], [-2.88, 3.11, 10.77], [-2.88, 6.22, 11.9], [-1.44, 3.11, 12.01], [-1.44, 5.0, 11.96], [-1.44, 1.22, 11.96], [-2.88, 3.11, 13.17], [-2.88, 0.0, 13.86], [-2.88, 3.11, 15.07], [-1.44, 0.0, 15.07], [-1.44, 1.9, 15.07], [-1.44, 4.32, 15.07], [-2.88, 0.0, 16.28], [-2.88, 3.11, 16.97], [-2.88, 0.0, 18.18], [-1.44, 3.11, 18.18], [-1.44, 5.01, 18.18], [-1.44, 1.21, 18.18], [-2.88, 3.11, 19.39], [-2.88, 0.0, 20.08], [-2.88, 3.11, 21.29], [-1.47, 0.0, 21.28], [-1.44, 1.9, 21.32], [-1.44, 4.33, 21.32], [-2.88, 6.22, 22.58], [-2.88, 3.11, 23.25], [-2.88, 6.2, 24.6], [-1.4, 3.11, 24.46], [-1.34, 5.01, 24.53], [-1.36, 1.2, 24.54], [-2.87, 3.13, 25.64], [-0.0, 0.0, 7.59], [-0.0, 3.11, 8.98], [-7.19, 6.22, 8.67], [-7.19, 1.96, 8.69], [-7.19, 4.26, 8.68], [-8.63, 6.22, 10.03], [-0.0, 3.11, 10.77], [-0.0, 6.22, 11.9], [-7.19, 3.11, 12.01], [-7.19, 5.0, 11.96], [-7.19, 1.22, 11.96], [0.0, 3.11, 13.17], [0.0, 0.0, 13.86], [0.0, 3.11, 15.07], [-7.19, 0.0, 15.07], [-7.19, 1.9, 15.07], [-7.19, 4.32, 15.07], [0.0, 0.0, 16.28], [0.0, 3.11, 16.97], [0.0, 0.0, 18.18], [-7.19, 3.11, 18.18], [-7.19, 5.01, 18.18], [-7.19, 1.21, 18.18], [0.0, 3.11, 19.39], [0.0, 0.0, 20.08], [-0.0, 3.11, 21.26], [-7.19, 0.0, 21.2], [-7.19, 1.9, 21.31], [-7.19, 4.32, 21.32], [-8.62, 0.01, 22.45], [-0.0, 3.1, 23.2], [-8.62, 6.22, 24.23], [-7.19, 3.11, 24.38], [-7.19, 5.04, 24.43], [-7.19, 1.17, 24.49], [-8.54, 3.12, 25.68], [-5.03, 6.21, 48.14], [-2.87, 4.61, 48.04], [-5.03, 2.99, 48.41], [-2.87, 3.16, 45.93], [-5.03, 1.58, 45.92], [-2.87, 0.01, 45.91], [-5.03, 0.06, 43.64], [-2.87, 4.7, 43.64], [-5.03, 3.1, 43.64], [-2.87, 3.17, 41.34], [-5.03, 1.59, 41.34], [-2.87, 6.21, 41.34], [-5.03, 0.06, 39.05], [-2.87, 4.7, 39.05], [-5.03, 3.1, 39.05], [-2.87, 3.17, 36.76], [-5.03, 1.59, 36.76], [-2.87, 6.21, 36.76], [-5.03, 0.06, 34.47], [-2.87, 4.7, 34.47], [-5.03, 3.1, 34.47], [-2.87, 3.18, 32.17], [-5.03, 1.6, 32.19], [-2.87, 6.21, 32.18], [-5.03, 0.02, 29.94], [-2.88, 4.68, 29.88], [-5.05, 3.12, 29.91], [-2.87, 3.04, 27.66], [-5.05, 1.45, 27.88], [-2.87, 6.2, 27.46], [-0.71, 6.21, 48.14], [-7.19, 4.61, 48.04], [-0.71, 2.99, 48.41], [-7.18, 3.16, 45.93], [-0.72, 1.58, 45.92], [-7.18, 0.01, 45.91], [-0.71, 0.06, 43.64], [-7.18, 4.7, 43.64], [-0.71, 3.1, 43.64], [-7.18, 3.17, 41.34], [-0.71, 1.59, 41.34], [-7.18, 6.21, 41.34], [-0.71, 0.06, 39.05], [-7.18, 4.7, 39.05], [-0.71, 3.1, 39.05], [-7.18, 3.17, 36.76], [-0.71, 1.59, 36.76], [-7.18, 6.21, 36.76], [-0.71, 0.06, 34.47], [-7.18, 4.7, 34.47], [-0.71, 3.1, 34.47], [-7.18, 3.16, 32.2], [-0.72, 1.59, 32.19], [-7.18, 6.2, 32.19], [-0.71, 0.02, 29.94], [-7.19, 4.67, 29.9], [-0.7, 3.12, 29.91], [-7.19, 3.16, 27.37], [-0.7, 1.45, 27.88], [-7.19, 6.13, 27.57]], "relaxed_positions_A": [[-5.75, 0.0, 7.59], [-5.75, 3.11, 8.98], [-4.32, 6.22, 8.67], [-4.31, 1.96, 8.69], [-4.31, 4.26, 8.68], [-5.75, 6.22, 10.03], [-5.75, 3.11, 10.77], [-5.75, 6.22, 11.9], [-4.31, 3.11, 12.01], [-4.31, 5.0, 11.96], [-4.31, 1.22, 11.96], [-5.75, 3.11, 13.17], [-5.75, 0.0, 13.86], [-5.75, 3.11, 15.07], [-4.31, 0.0, 15.07], [-4.31, 1.9, 15.07], [-4.31, 4.32, 15.07], [-5.75, 0.0, 16.28], [-5.75, 3.11, 16.97], [-5.75, 0.0, 18.18], [-4.31, 3.11, 18.18], [-4.31, 5.01, 18.18], [-4.31, 1.21, 18.18], [-5.75, 3.11, 19.39], [-5.75, 0.0, 20.08], [-5.75, 3.11, 21.29], [-4.28, -0.0, 21.31], [-4.31, 1.9, 21.3], [-4.31, 4.32, 21.31], [-5.75, 0.01, 22.46], [-5.75, 3.08, 23.19], [-5.76, -0.01, 24.27], [-4.35, 3.09, 24.48], [-4.39, 4.99, 24.49], [-4.37, 1.19, 24.52], [-5.83, 3.11, 25.67], [-2.88, 0.0, 7.59], [-2.88, 3.11, 8.98], [-1.44, 6.22, 8.67], [-1.44, 1.96, 8.69], [-1.44, 4.26, 8.68], [-2.87, 6.22, 10.03], [-2.88, 3.11, 10.77], [-2.88, 6.22, 11.9], [-1.44, 3.11, 12.01], [-1.44, 5.0, 11.96], [-1.44, 1.22, 11.96], [-2.88, 3.11, 13.17], [-2.88, 0.0, 13.86], [-2.88, 3.11, 15.07], [-1.44, 0.0, 15.07], [-1.44, 1.9, 15.07], [-1.44, 4.32, 15.07], [-2.88, 0.0, 16.28], [-2.88, 3.11, 16.97], [-2.88, 0.0, 18.18], [-1.44, 3.11, 18.18], [-1.44, 5.01, 18.18], [-1.44, 1.21, 18.18], [-2.88, 3.11, 19.39], [-2.88, 0.0, 20.08], [-2.88, 3.11, 21.33], [-1.47, -0.0, 21.31], [-1.44, 1.9, 21.3], [-1.44, 4.32, 21.31], [-2.88, 6.22, 22.56], [-2.88, 3.1, 23.25], [-2.88, 6.18, 24.69], [-1.4, 3.09, 24.48], [-1.36, 4.99, 24.5], [-1.38, 1.19, 24.52], [-2.88, 3.13, 25.65], [-0.0, 0.0, 7.59], [-0.0, 3.11, 8.98], [-7.19, 6.22, 8.67], [-7.19, 1.96, 8.69], [-7.19, 4.26, 8.68], [-8.63, 6.22, 10.03], [-0.0, 3.11, 10.77], [-0.0, 6.22, 11.9], [-7.19, 3.11, 12.01], [-7.19, 5.0, 11.96], [-7.19, 1.22, 11.96], [0.0, 3.11, 13.17], [0.0, 0.0, 13.86], [0.0, 3.11, 15.07], [-7.19, 0.0, 15.07], [-7.19, 1.9, 15.07], [-7.19, 4.32, 15.07], [0.0, 0.0, 16.28], [0.0, 3.11, 16.97], [0.0, 0.0, 18.18], [-7.19, 3.11, 18.18], [-7.19, 5.01, 18.18], [-7.19, 1.21, 18.18], [0.0, 3.11, 19.39], [0.0, 0.0, 20.08], [-0.0, 3.11, 21.29], [-7.19, -0.0, 21.23], [-7.19, 1.9, 21.29], [-7.19, 4.32, 21.3], [-8.62, 0.01, 22.46], [-0.0, 3.08, 23.19], [-8.62, 6.21, 24.27], [-7.19, 3.1, 24.39], [-7.19, 5.02, 24.37], [-7.19, 1.17, 24.46], [-8.55, 3.12, 25.67], [-5.03, 6.23, 48.13], [-2.88, 4.64, 48.02], [-5.03, 3.02, 48.4], [-2.87, 3.18, 45.91], [-5.03, 1.61, 45.91], [-2.88, 0.04, 45.9], [-5.03, 0.09, 43.62], [-2.87, 4.73, 43.62], [-5.03, 3.13, 43.62], [-2.87, 3.2, 41.33], [-5.03, 1.62, 41.33], [-2.87, 6.24, 41.33], [-5.03, 0.09, 39.04], [-2.87, 4.73, 39.04], [-5.03, 3.13, 39.04], [-2.87, 3.2, 36.75], [-5.03, 1.62, 36.75], [-2.87, 6.24, 36.75], [-5.03, 0.09, 34.45], [-2.87, 4.73, 34.45], [-5.03, 3.13, 34.45], [-2.87, 3.2, 32.15], [-5.03, 1.62, 32.18], [-2.87, 6.25, 32.17], [-5.03, 0.05, 29.9], [-2.87, 4.68, 29.91], [-5.07, 3.14, 29.89], [-2.88, 3.05, 27.68], [-5.04, 1.5, 27.84], [-2.88, 6.22, 27.45], [-0.72, 6.23, 48.13], [-7.19, 4.64, 48.02], [-0.72, 3.02, 48.4], [-7.19, 3.18, 45.91], [-0.72, 1.61, 45.91], [-7.19, 0.04, 45.9], [-0.72, 0.09, 43.62], [-7.19, 4.73, 43.62], [-0.72, 3.13, 43.62], [-7.19, 3.2, 41.33], [-0.72, 1.62, 41.33], [-7.19, 6.24, 41.33], [-0.72, 0.09, 39.04], [-7.19, 4.73, 39.04], [-0.72, 3.13, 39.04], [-7.19, 3.2, 36.75], [-0.72, 1.62, 36.75], [-7.19, 6.24, 36.75], [-0.72, 0.09, 34.45], [-7.19, 4.73, 34.45], [-0.72, 3.13, 34.45], [-7.19, 3.19, 32.17], [-0.72, 1.62, 32.18], [-7.19, 6.24, 32.17], [-0.72, 0.05, 29.9], [-7.19, 4.71, 29.89], [-0.68, 3.14, 29.89], [-7.19, 3.15, 27.4], [-0.71, 1.5, 27.84], [-7.19, 6.15, 27.5]], "largest_force_eV_per_A": 0.033}, "notes_on_the_results": {"warnings": ["Alone, the slab of ScPtSb has states deep in its gap, as a face that isn't fully reconstructed does. Its bare levels, the dipole and the work may therefore be far from a real surface's, and so may the line-up where the crystals hardly bond.", "In r²SCAN's narrower gaps the two crystals' bands overlap, so charge that passes between them may make the offsets too small."]}, "run_times": ["structure search with the learned potential PET-MAD and D3 (168 atoms): 314 s on 16 vCPUs (Intel Xeon).", "r²SCAN+rVV10 potentials and edges of a bulk crystal in our DFT code, 2 runs (3 to 6 atoms): 4 to 5 s each on 16 vCPUs (AMD EPYC).", "HSE06 band edges of a bulk crystal in our DFT code, 2 runs (3 to 6 atoms): 5 to 10 s each on 16 vCPUs (AMD EPYC).", "r²SCAN+rVV10 relaxation of a slab in our DFT code, 3 runs (60 to 168 atoms): 88 to 869 s each on 16 vCPUs (AMD EPYC, Intel Xeon).", "r²SCAN+rVV10 single point of a slab in our DFT code, 3 runs (60 to 168 atoms): 75 to 410 s each on 16 vCPUs (AMD EPYC, Intel Xeon)."]}